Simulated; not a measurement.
{"formula": "Zr5Bi3P", "space_group": "P6_3/mcm", "property": "Bader charges", "method": {"name": "r²SCAN, with Bader's analysis of the density", "program": "our DFT code", "known_error": "In our tests on over 100 crystals, our DFT code's and VASP's mean charges of an element differed by 0.01 e in the median, and by about 0.3 e at most, in perchlorates, where our DFT code's match a calculation with all the electrons."}, "notes": ["Sites are numbered by element in the order of the structure's list, and are given only where an element's atoms differ by 0.05 e or more.", "A Bader charge is not an oxidation state: in a salt it's usually smaller, and in an alloy it also counts how the atoms share the space.", "Our own script averages the atoms' charges, and gives any maximum of the density on a bond between two like atoms of a non-metal or metalloid to those atoms.", "Electrons between the atoms, as in an electride, count as an atom's unless the density has a maximum there.", "The values leave out spin–orbit coupling."], "structure": {"cell": {"a": 8.648, "c": 6.189}, "sites": [["Zr", "4d", "1/3", "2/3", 0], ["Zr", "6g", 0.2424, 0, 0.25], ["Bi", "6g", 0.5992, 0, 0.25], ["P", "2b", 0, 0, 0]], "relaxed_in": "r²SCAN", "starting_structure": "a guess, made by putting other elements into another crystal's structure, and relaxing or resizing it with learned potentials"}, "values": {"mean_charges_e": {"Zr": 1.2, "Bi": -1.42, "P": -1.73}, "charges_of_unlike_sites_e": {"Zr1": 0.98, "Zr2": 1.35}, "mean_basin_volumes_Å3": {"Zr": 17.0, "Bi": 31.5, "P": 21.2}}, "ground_state": {"method": "r²SCAN", "program": "our DFT code", "energy_above_hull_meV_per_atom": 27, "magnetic_order": "none"}, "run_times": {"this_property": ["Our DFT code, r²SCAN single point with Bader charges (18 atoms, 288 k-points): 27 s on 16 vCPUs (Intel Xeon)."]}}